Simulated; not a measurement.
{"reaction": "Al(C2H5)3 + HBr → Al(C2H5)2Br + C2H6", "what": "Protolysis in the gas: the Br of HBr takes the place of C2H5 on Al, and that leaves with its H.", "about": "One reaction of two uncharged molecules in the gas. The first is a precursor for atomic layer or chemical vapour deposition, a fragment of one or the product of its earlier exchanges, and the other a co-reactant, etchant, by-product or radical that it may meet. Such reactions run where doses overlap, and are only analogues of those on a surface. The reaction was listed by rule, so the same pair may react faster in another way, and its molecules may never have been made. Each is taken as a monomer, though some, such as BH3 and many of Al's, dimerise. Formulas show which atoms are joined, and no multiple bonds.", "method": {"program": "PySCF 2.15.1, in Gaussian basis sets with density fitting. Elements beyond Kr have scalar-relativistic core potentials, and lighter ones no relativity.", "search": "The learned potential OrbMol-v2 searched each molecule's shapes, conformers and spins. It sought the path from random guesses with the bonds half made, and by drawing the free molecules together, and followed each saddle down on both sides. Isomers of one complex are taken to interconvert freely.", "structures": "The lowest few forms of each molecule and the lowest path's saddles were relaxed in ωB97X-D3(BJ), in def2-TZVP with def2-SVP on C and H. So were that path's intermediates, and the reactants' complex and the deepest one where the potential binds them by over 34 kJ/mol, in one whole spin. That functional also gave the harmonic vibrations (by finite differences), the dipoles, the Mayer bond orders and the Hirshfeld charges, whose free atoms are spherical, spin-restricted Hartree–Fock ones.", "energies": "Single points on those structures in def2-TZVPD, with no counterpoise correction. ωB97M-V is the main method, and each molecule has the spin that is lowest in it. Open shells are unrestricted, and so is a singlet saddle, pair's complex or molecule with a partly filled d shell, where ωB97X-D3(BJ) finds that lower. Those states were tested for stability only in that functional, from which the others start. The d⁰ molecules of Cr, Ru and Os were tested too, unless a doubt says otherwise, but are taken as open shells only where all four functionals prefer that by 8 kJ/mol or more, since exact exchange favours it. Other singlet molecules are restricted and untested. r²SCAN has no exact exchange, and usually puts barriers too low. Spin–orbit coupling is left out, but for the levels of free O, OH and halogen atoms, which are from separate first-order PBE0 runs in our DFT code.", "CCSD(T)": "On restricted Hartree–Fock orbitals with a frozen core, in def2-TZVPP, plus MP2's change on going to def2-QZVPP. It isn't extrapolated to a complete basis. Transition metals' outer s and p shells, and the d shells of Ga to Br and In to I, are correlated in these valence bases with no counterpoise correction, which overbinds their saddles and complexes (by up to 26 kJ/mol, or 39%, in a few tests in MP2).", "thermal_terms": "Ideal gases at 1 bar, of rigid rotors with unscaled harmonic vibrations, each in one conformer. The entropy of modes under about 100 cm⁻¹ is damped by Grimme's formula. All the methods share these terms.", "rates": "Transition-state theory from the free reactants over each saddle, with Eckart's tunnelling. That is in series with their meeting, as hard spheres 5 Å across, and with the products' parting, by detailed balance with such a meeting (or for a single product, with its falling apart at kT/h). They're forward rates, in the limit of high pressure, with any complex in a steady state. An error of 10 kJ/mol changes one eightfold at 300 °C. The shared entropies' error can be tenfold too, and isn't in the spread."}, "known_errors": ["Against measurements on small molecules, ωB97M-V missed three of our five marks. Its reaction enthalpies are off by 7 kJ/mol on average (8%) in 27 cases with no transition metal, which passed, and by 20 (24%) in 14 with one, which missed. Its 16 rates of abstraction are off threefold on average, which passed. Its 12 other rates are off twentyfold, and their changes between like cases by 106%, which missed. The worst are its only two of transition metals: Ti(NMe2)4 with NH3 is ten million times too slow, for no known reason, and Fe(CO)4 with H2, which changes spin, 20,000 times too fast. Its 20 activation energies are off by 7 kJ/mol (42%), which missed. In that order CCSD(T), which lacks that Ti case, is off by 6%, 16%, elevenfold, eightfold and 21%. Four more cases have no calculated rate. Nearly all the rates are of silanes and germanes, and none is of Mo, W, Ru, Rh or Ir, nor of an exchange between centres, a silylation, an addition to an oxo or a transfer of O.", "In 47 random cases with a rate, most of them small, a separate search from other random starts gave one over ten times higher in 1 (2%), by 300,000 times, and over ten times lower in 2.", "DFT refines only the potential's lowest saddle for a stage, unless that fails. "], "molecules": {"Al(C2H5)3": {"spin": "singlet", "reacting_bonds": ["Al–C 1.96 Å, order 1.03"], "charges_e": ["Al +0.57"], "dipole_D": 0.0, "symmetry_number": 3}, "HBr": {"spin": "singlet", "reacting_bonds": ["H–Br 1.42 Å, order 0.99"], "dipole_D": 0.95, "symmetry_number": 1}, "Al(C2H5)2Br": {"spin": "singlet", "reacting_bonds": ["Al–Br 2.27 Å, order 1.12"], "charges_e": ["Al +0.54"], "dipole_D": 2.27, "symmetry_number": 2}, "C2H6": {"spin": "singlet", "reacting_bonds": ["H–C 1.10 Å, order 0.98"], "dipole_D": 0.0, "symmetry_number": 6}}, "reaction_enthalpy_at_298_K_kJ_mol": {"ωB97M-V": -183.1, "PW6B95-D3(BJ)": -188.4, "PBE0-D3(BJ)": -184.6, "r²SCAN-D4": -187.2, "CCSD(T)": -184.7, "range": "5.3 kJ/mol, 3% of their mean size", "signs": "agree"}, "of_which_zero_point_kJ_mol": 15.6, "reaction_entropy_at_298_K_J_mol_K": 1.4, "ωB97M-V_reaction_free_energy_at_1_bar_kJ_mol": {"100 °C": -184.0, "200 °C": -184.4, "300 °C": -184.7, "400 °C": -184.8}, "paths": [{"whole_spin": "singlet", "tries": 208, "path": "The lowest found. A lower one may exist.", "stages": [{"saddle_between": "the reactants' complex and the products' complex, by descents on the potential, whose saddle is like this one", "imaginary_mode_cm-1": "413i", "enthalpy_over_the_free_reactants_at_298_K_kJ_mol": {"ωB97M-V": -9.6, "PW6B95-D3(BJ)": -14.4, "PBE0-D3(BJ)": -23.4, "r²SCAN-D4": -26.4, "CCSD(T)": -8.8, "range": "17.6 kJ/mol, 107% of their mean size", "signs": "agree"}, "of_which_zero_point_kJ_mol": 4.0, "entropy_at_298_K_J_mol_K": -147.1, "parting": ["Al–C 2.03 Å, order 0.87", "H–Br 1.52 Å, order 0.72"], "forming": ["Al–Br 2.72 Å, order 0.35", "H–C 1.78 Å, order 0.13"], "charge_on_the_first_reactants_atoms_e": -0.07, "structure_Å": "Al 0.00 0.00 0.00; C 1.80 -0.11 0.75; H 1.73 -0.39 1.81; H 2.33 -0.96 0.27; C 2.63 1.17 0.58; H 3.65 1.08 1.02; H 2.15 2.03 1.08; H 2.76 1.44 -0.48; C -0.22 1.26 -1.57; H 0.52 0.72 -2.20; H 0.20 2.29 -1.54; C -1.60 1.26 -2.24; H -2.35 1.77 -1.62; H -1.59 1.75 -3.23; H -1.97 0.23 -2.39; C -1.36 -1.40 0.16; H -2.35 -0.96 -0.02; H -1.21 -2.14 -0.65; C -1.32 -2.11 1.52; H -2.08 -2.89 1.62; H -0.34 -2.58 1.71; H -1.48 -1.39 2.35; Br -1.07 2.01 1.49; H -0.64 1.91 0.04"}]}], "rates": {"°C": [100, 200, 300, 400], "log10_rate_constant_cm3_per_molecule_and_s": {"ωB97M-V": [-12.8, -12.9, -12.9, -12.9], "PW6B95-D3(BJ)": [-12.1, -12.3, -12.5, -12.5], "PBE0-D3(BJ)": [-10.9, -11.4, -11.7, -11.9], "r²SCAN-D4": [-10.5, -11.0, -11.4, -11.6], "CCSD(T)": [-12.9, -13.0, -13.0, -13.0], "range": [2.4, 2.0, 1.6, 1.4]}, "ωB97M-V_log10_chance_per_collision": [-3.3, -3.4, -3.5, -3.6], "ωB97M-V_limited_at_300_°C_by": "a saddle", "ωB97M-V_tunnelling_factor_at_the_highest_saddle": [1.0, 1.0, 1.0, 1.0]}, "doubts": ["Some of these results are doubtful; see the notes after them."], "notes_on_the_results": {"doubts": ["Its highest saddle lies below the free reactants in electronic energy, where transition-state theory overstates the rate. No barrier was sought on the way into the complex before it."]}, "run_times": ["search over shapes, conformers and spins, with the learned potential OrbMol-v2, 4 runs (2 to 22 atoms): 12 to 98 s each on 4 vCPUs (AMD EPYC).", "ωB97X-D3(BJ) relaxations and vibrations, and single points in four functionals, in PySCF, 2 runs (16 to 22 atoms): 636 to 856 s each on 8 vCPUs (AMD EPYC).", "ωB97X-D3(BJ) relaxations and vibrations, and single points in four functionals, in PySCF, 2 runs (2 to 8 atoms): 10 to 34 s each on 4 vCPUs (AMD EPYC).", "search for a reaction's path, with the learned potential OrbMol-v2, 2 runs (24 atoms): 809 to 887 s each on 16 vCPUs (AMD EPYC).", "ωB97X-D3(BJ) saddle search and vibrations, and single points in four functionals, in PySCF (24 atoms): 1,437 s on 8 vCPUs (AMD EPYC).", "CCSD(T) in a triple-zeta basis, and MP2 in that and a quadruple-zeta one, in PySCF, 2 runs (22 to 24 atoms): 1,993 to 9,642 s each on 32 vCPUs (AMD EPYC).", "CCSD(T) in a triple-zeta basis, and MP2 in that and a quadruple-zeta one, in PySCF, 2 runs (2 to 8 atoms): 6 to 32 s each on 4 vCPUs (AMD EPYC, Intel Xeon).", "CCSD(T) in a triple-zeta basis, and MP2 in that and a quadruple-zeta one, in PySCF (16 atoms): 1,607 s on 16 vCPUs (AMD EPYC)."]}